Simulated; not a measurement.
{"formula": "Ti6AgSb2", "space_group": "P-62m", "property": "orbital make-up of the electronic states", "method": {"name": "r²SCAN, with Löwdin's projections of the states", "program": "our DFT code", "known_error": "In our tests on 61 crystals, our DFT code and VASP agreed within 0.05 eV on a centre and 1 point on a share nine times in ten, but another choice of orbitals often changes a share by 10 to 60% of itself, and typically moves a centre by 0.1 eV, or by 0.3 for an early metal's d and 0.7 for a metal's p."}, "notes": ["Our DFT code projects the states on free atoms' orbitals, made orthogonal by Löwdin's method, and our own script averages over energy, so counts and shares are approximate.", "A shell's centre is the mean energy of the middle 80% of its filled states, over all its element's atoms, and its marks are the means around their 10% and 90% points. Its count includes its share of the bonds, so a formally empty shell has one too.", "Energies are from the Fermi level, and states are counted down to −12 eV, or −17 for Ti 3d, Sb 5s and Sb 5p. A shell may have gaps between its marks, so its centre is a mean and needn't be a level. Weight in a distant band can pull a mark far out, and the centre too.", "Densities of states are of both spins, and are converged to about 5%, except beside narrow peaks and in dips. Those at the Fermi level are averaged over about 0.1 eV, so beside a steep edge they take in its tail.", "The rest of the states lies in shells that aren't named, such as most elements' outer s, or in no orbital, as between the atoms. Most metals' empty p shells aren't projected on, so their neighbours' counts and shares take in part of that weight.", "These states are calculated without spin–orbit coupling, which would split Sb 5p."], "caution": "The crystal's structure or ground state is in some doubt; see the notes after the results.", "structure": {"cell": {"a": 7.331, "c": 3.552}, "sites": [["Ti", "3f", 0.4041, 0, 0], ["Ti", "3g", 0.7434, 0, 0.5], ["Ag", "1a", 0, 0, 0], ["Sb", "2d", "1/3", "2/3", 0.5]], "relaxed_in": "r²SCAN", "starting_structure": "a guess, made by putting other elements into a known structure and scaling its cell"}, "values": {"filled_shells": {"Ti 3d": {"electrons_per_atom": 3.0, "centre_eV": -1.32, "lower_mark_eV": -4.4, "upper_mark_eV": -0.3}, "Ag 4d": {"electrons_per_atom": 9.6, "centre_eV": -6.05, "lower_mark_eV": -6.3, "upper_mark_eV": -5.7}, "Sb 5s": {"electrons_per_atom": 1.5, "centre_eV": -10.45, "lower_mark_eV": -11.3, "upper_mark_eV": -7.6}, "Sb 5p": {"electrons_per_atom": 3.8, "centre_eV": -3.85, "lower_mark_eV": -5.5, "upper_mark_eV": -1.8}}, "states_at_the_fermi_level_per_eV_per_atom": 0.76, "mean_states_per_eV_per_atom_in_ranges_from_the_fermi_level": {"−1.5 to 0 eV": 1.13, "−0.3 to 0 eV": 0.85, "0 to 0.3 eV": 0.72, "0 to 1.5 eV": 1.05}, "shares_at_the_fermi_level_percent": {"Ti 3d": 92, "Sb 5p": 1, "Ag 4d": 1, "the rest": 5}, "states_at_the_fermi_level_per_eV_per_atom_of_its_element": {"Ti 3d": 1.06, "Ag 4d": 0.082, "Sb 5s": 0.004, "Sb 5p": 0.041}}, "ground_state": {"method": "r²SCAN", "program": "our DFT code", "energy_above_hull_meV_per_atom": 118, "magnetic_order": "antiferromagnetic", "kind_of_order_is_decided_in_this_method": false}, "notes_on_the_results": {"notes": ["Within 1.5 eV of the Fermi level the density of states, per eV and atom and averaged over about 0.1 eV, is highest (1.90) at −0.85 eV. It stays above half of that from −1.03 to −0.43 eV. Within 1.5 eV of the Fermi level it is lowest (0.60) at −1.10 eV.", "The remaining notes are on the crystal's structure and ground state.", "The magnetic order is undecided, since the lowest states are too close to rank with confidence. DFT often gives a metal weak moments that the real one lacks, so this one's may not be real."]}, "run_times": {"this_property": ["Our DFT code, r²SCAN single point with density of states (18 atoms, 180 k-points, 1,210-point k-mesh for the density of states, spin-polarised): 2.7 min on 16 vCPUs (Intel Xeon)."]}}